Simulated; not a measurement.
{"series": "N replaced by 3 X (1.3 per nm², or 1/8 for each (1×1) cell of the unreconstructed face), on bare NbN(100)", "what_changes": "the halogen X", "about": "These values are gathered from the members' own records, and the series may have further members that aren't given here. A pair of members is compared in the methods that have both. The methods disagree on it if two put it in opposite orders, each by more than any stated margin, and it's otherwise too close to tell if one is within that margin. Signs are counted likewise. A percentage is null where the mean size is within the margin. Agreement between methods doesn't show that they're right.", "quantities": [{"quantity": "the mean energy of N(surface) + 3 HX(g) → 3 X(surface) + NH₃(g), in eV", "methods_and_checks": ["r²SCAN+rVV10, on the lowest structures that a search on learned potentials and DFT's relaxations found. A mean or a change counts from the starting surface. RPBE and rev-vdW-DF2 are single points on the r²SCAN+rVV10 structures and lattice, and of those only rev-vdW-DF2 has dispersion. The cell keeps the untreated lattice, so a modified layer can be strained. Energies have no zero-point, thermal or spin–orbit terms, and none is a barrier. These values haven't been checked against measurements."], "members": [{"member": "F", "note": "The added atoms lie on the surface, and break none of its back bonds.", "r²SCAN+rVV10": -4.3, "RPBE": -3.52, "rev-vdW-DF2": -3.47}, {"member": "Cl", "note": "The added atoms lie on the surface, and break none of its back bonds.", "r²SCAN+rVV10": -4.3, "RPBE": -3.09, "rev-vdW-DF2": -3.51}], "agreement": {"margin": 0.03, "all methods": {"on_each_member's_sign": {"agree": 2, "disagree": 0}, "on_each_pair's_order": {"agree": 0, "disagree": 1}}, "RPBE against r²SCAN+rVV10": {"on_each_member's_sign": {"agree": 2, "disagree": 0}, "on_each_pair's_order": {"agree": 0, "disagree": 0, "too_close_to_tell": 1}, "mean_difference": 0.995, "mean_absolute_difference_as_percent_of_the_mean_size": 23.1, "mean_absolute_difference_in_changes_between_members_as_percent_of_their_mean_size": null}, "rev-vdW-DF2 against r²SCAN+rVV10": {"on_each_member's_sign": {"agree": 2, "disagree": 0}, "on_each_pair's_order": {"agree": 0, "disagree": 0, "too_close_to_tell": 1}, "mean_difference": 0.81, "mean_absolute_difference_as_percent_of_the_mean_size": 18.8, "mean_absolute_difference_in_changes_between_members_as_percent_of_their_mean_size": null}}}, {"quantity": "the change of the work function, in eV", "methods_and_checks": ["r²SCAN+rVV10, on the lowest structures that a search on learned potentials and DFT's relaxations found. A mean or a change counts from the starting surface. RPBE and rev-vdW-DF2 are single points on the r²SCAN+rVV10 structures and lattice, and of those only rev-vdW-DF2 has dispersion. The cell keeps the untreated lattice, so a modified layer can be strained. Energies have no zero-point, thermal or spin–orbit terms, and none is a barrier. These values haven't been checked against measurements."], "members": [{"member": "F", "r²SCAN+rVV10": 1.9, "RPBE": 1.86, "rev-vdW-DF2": 1.75}, {"member": "Cl", "r²SCAN+rVV10": 2.37, "RPBE": 2.34, "rev-vdW-DF2": 2.13}], "agreement": {"margin": 0.03, "all methods": {"on_each_member's_sign": {"agree": 2, "disagree": 0}, "on_each_pair's_order": {"agree": 1, "disagree": 0}}, "RPBE against r²SCAN+rVV10": {"on_each_member's_sign": {"agree": 2, "disagree": 0}, "on_each_pair's_order": {"agree": 1, "disagree": 0}, "mean_difference": -0.035, "mean_absolute_difference_as_percent_of_the_mean_size": 1.6, "mean_absolute_difference_in_changes_between_members_as_percent_of_their_mean_size": 2.1}, "rev-vdW-DF2 against r²SCAN+rVV10": {"on_each_member's_sign": {"agree": 2, "disagree": 0}, "on_each_pair's_order": {"agree": 1, "disagree": 0}, "mean_difference": -0.195, "mean_absolute_difference_as_percent_of_the_mean_size": 9.1, "mean_absolute_difference_in_changes_between_members_as_percent_of_their_mean_size": 19.1}}}, {"quantity": "the energy to take off NbX(g), in eV", "methods_and_checks": ["r²SCAN+rVV10. Each value is one local removal from the lowest structure that a search found, with ligands from within 5 Å. What stays behind was only relaxed, so a value is an upper bound, and can jump by several eV between members with the atom that was within reach and how well its hole heals. All the methods share those structures, so their agreement doesn't make such a jump a trend in etching. None has been checked against a measurement. RPBE and rev-vdW-DF2 are single points on the r²SCAN+rVV10 structures and lattice, and of those only rev-vdW-DF2 has dispersion. The cell keeps the untreated lattice, so a modified layer can be strained. Energies have no zero-point, thermal or spin–orbit terms, and none is a barrier."], "members": [{"member": "F", "note": "Bonds cut: 5 Nb–N and 1 Nb–F. It had none of its 1 ligand, and took 1 from other atoms.", "r²SCAN+rVV10": 7.64, "RPBE": 6.48, "rev-vdW-DF2": 8.0}, {"member": "Cl", "note": "Bonds cut: 5 Nb–N. It had 1 of its 1 ligand already.", "r²SCAN+rVV10": 7.89, "RPBE": 6.51, "rev-vdW-DF2": 8.3}], "agreement": {"margin": 0.03, "all methods": {"on_each_member's_sign": {"agree": 2, "disagree": 0}, "on_each_pair's_order": {"agree": 0, "disagree": 0, "too_close_to_tell": 1}}, "RPBE against r²SCAN+rVV10": {"on_each_member's_sign": {"agree": 2, "disagree": 0}, "on_each_pair's_order": {"agree": 0, "disagree": 0, "too_close_to_tell": 1}, "mean_difference": -1.27, "mean_absolute_difference_as_percent_of_the_mean_size": 16.4, "mean_absolute_difference_in_changes_between_members_as_percent_of_their_mean_size": 88.0}, "rev-vdW-DF2 against r²SCAN+rVV10": {"on_each_member's_sign": {"agree": 2, "disagree": 0}, "on_each_pair's_order": {"agree": 1, "disagree": 0}, "mean_difference": 0.385, "mean_absolute_difference_as_percent_of_the_mean_size": 5.0, "mean_absolute_difference_in_changes_between_members_as_percent_of_their_mean_size": 20.0}}}]}